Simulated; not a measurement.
{"formula": "CrGeSe3", "space_group": "R-3", "property": "magnetic ground state among collinear orders", "method": {"name": "r²SCAN+rVV10", "program": "dft", "known_error": "On insulators without a U in our tests, it told rightly whether a magnet has a net moment or is an antiferromagnet in 124 of 135, missed measured ordered moments by 0.4 μB on average, and gave an order to 9 of 22 that really have none. Its competing phases and elements may have used one too. Put on one zero, their energies agreed within 0.13 meV per atom in nine of ten, but about one magnetic run in fifty ended in another state."}, "notes": ["The moments are spins alone, and a site's is that within a sphere whose radius is about 0.4 of its atom's shortest bond.", "Without a U, the gap in r²SCAN+rVV10 of a compound with moments on an open d shell can be several times too narrow."], "caution": "Some of these results are doubtful; see the notes after them.", "values": {"magnetic_order": "ferromagnetic", "kind_of_order_is_decided_in_this_method": true, "net_moment_μB_per_formula_unit": 3.0, "magnetisation_T": 0.31, "site_moments_μB": {"Cr": 2.97, "Se": -0.07}, "list_of_orders": [{"order": "parallel spins", "energy_meV_per_magnetic_atom": 0}, {"order": "spins opposed in none of the Cr–Cr pairs at 3.65 Å and half at 6.47 Å", "energy_meV_per_magnetic_atom": 1.6}, {"order": "spins opposed in none of the Cr–Cr pairs at 3.65 Å and all at 6.47 Å", "energy_meV_per_magnetic_atom": 3.1}, {"order": "spins opposed in 1/3 of the Cr–Cr pairs at 3.65 Å and none at 6.47 Å", "energy_meV_per_magnetic_atom": 8.9}, {"order": "spins opposed in all of the Cr–Cr pairs at 3.65 Å and all at 6.47 Å", "energy_meV_per_magnetic_atom": 20}]}, "structure": {"cell": {"a": 6.327, "c": 19.471}, "sites": [["Cr", "6c", 0, 0, 0.1661], ["Ge", "6c", 0, 0, 0.4401], ["Se", "18f", 0.0022, 0.3693, 0.4169]], "relaxed_in": "r²SCAN+rVV10", "starting_structure": "a guess, made by putting other elements into another crystal's structure, and relaxing or resizing it with learned potentials"}, "ground_state": {"method": "r²SCAN+rVV10", "program": "dft", "energy_above_hull_meV_per_atom": 0}, "notes_on_the_results": {"notes": ["By their coarse meshes of k-points, the list's energies can be several meV off.", "This is the lowest state found from ten collinear starts. The list's distances and energies, per Cr, are from rougher runs with fewer k-points, on the structure relaxed from parallel spins. With the two compared states relaxed and with the full k-points, the best other state of short period lies 3.0 meV per Cr higher. An order that turns over less often, as with two layers up and two down, lies closer to parallel spins, at +1.5 meV per Cr with the full k-points, but isn't counted as the best other state. The list leaves out further states, from +9.6 up."]}}